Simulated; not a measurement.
{"formula": "Ti2TaGaC2", "space_group": "P6_3/mmc", "property": "orbital make-up of the electronic states", "method": {"name": "r²SCAN, with Löwdin's projections of the states", "program": "our DFT code", "known_error": "In our tests on 61 crystals, our DFT code and VASP agreed within 0.05 eV on a centre and 1 point on a share nine times in ten, but another choice of orbitals often changes a share by 10 to 60% of itself, and typically moves a centre by 0.1 eV, or by 0.3 for an early metal's d and 0.7 for a metal's p."}, "notes": ["Our DFT code projects the states on free atoms' orbitals, made orthogonal by Löwdin's method, and our own script averages over energy, so counts and shares are approximate.", "A shell's centre is the mean energy of the middle 80% of its filled states, over all its element's atoms, and its marks are the means around their 10% and 90% points. Its count includes its share of the bonds, so a formally empty shell has one too.", "Energies are from the Fermi level, and states are counted down to −17 eV. A shell may have gaps between its marks, so its centre is a mean and needn't be a level. Weight in a distant band can pull a mark far out, and the centre too.", "Densities of states are of both spins, and are converged to about 5%, except beside narrow peaks and in dips. Those at the Fermi level are averaged over about 0.1 eV, so beside a steep edge they take in its tail.", "The rest of the states lies in shells that aren't named, such as most elements' outer s, or in no orbital, as between the atoms. Most metals' empty p shells aren't projected on, so their neighbours' counts and shares take in part of that weight.", "These states are calculated without spin–orbit coupling, which would split Ta 5d."], "structure": {"cell": {"a": 3.116, "c": 18.222}, "sites": [["Ti", "4f", "1/3", "2/3", 0.132], ["Ta", "2a", 0, 0, 0], ["Ga", "2b", 0, 0, 0.25], ["C", "4f", "1/3", "2/3", 0.573]], "relaxed_in": "r²SCAN", "starting_structure": "a guess, made by putting other elements into another crystal's structure, and relaxing or resizing it with learned potentials"}, "values": {"filled_shells": {"Ti 3d": {"electrons_per_atom": 2.8, "centre_eV": -2.73, "lower_mark_eV": -7.0, "upper_mark_eV": -0.6}, "Ta 5d": {"electrons_per_atom": 3.8, "centre_eV": null, "lower_mark_eV": null, "upper_mark_eV": -1.2}, "Ga 4s": {"electrons_per_atom": 1.2, "centre_eV": -6.05, "lower_mark_eV": -8.6, "upper_mark_eV": -3.0}, "Ga 4p": {"electrons_per_atom": 2.3, "centre_eV": -2.58, "lower_mark_eV": -7.0, "upper_mark_eV": -0.9}, "C 2p": {"electrons_per_atom": 3.3, "centre_eV": -4.26, "lower_mark_eV": -6.1, "upper_mark_eV": -2.7}}, "states_at_the_fermi_level_per_eV_per_atom": 0.35, "mean_states_per_eV_per_atom_in_ranges_from_the_fermi_level": {"−1.5 to 0 eV": 0.38, "−0.3 to 0 eV": 0.3, "0 to 0.3 eV": 0.33, "0 to 1.5 eV": 0.48}, "shares_at_the_fermi_level_percent": {"Ti 3d": 62, "Ta 5d": 25, "Ga 4p": 6, "C 2p": 4, "Ga 4s": 1, "the rest": 3}, "states_at_the_fermi_level_per_eV_per_atom_of_its_element": {"Ti 3d": 0.66, "Ta 5d": 0.52, "Ga 4s": 0.013, "Ga 4p": 0.12, "C 2p": 0.039}}, "ground_state": {"method": "r²SCAN", "program": "our DFT code", "energy_above_hull_meV_per_atom": 0, "magnetic_order": "none"}, "notes_on_the_results": {"notes": ["Part of Ta 5d lies far down, among the s bands, which pull its lower mark down to −10.7 eV, and can pull its centre too, which comes out at −4.59 eV, so neither is given as a value.", "Within 1.5 eV of the Fermi level the density of states, per eV and atom and averaged over about 0.1 eV, is highest (0.80) at the upper end of that range. Within 1.5 eV of the Fermi level it is lowest (0.21) at −0.35 eV."]}, "run_times": {"this_property": ["Our DFT code, r²SCAN single point with density of states (12 atoms, 507 k-points, 2,304-point k-mesh for the density of states): 13 s on 16 vCPUs (AMD EPYC)."]}}